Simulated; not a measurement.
{"property": "wetting of a surface by a metal: the energies of its first pseudomorphic layers", "metal": "Os", "substrate": "Ti(0001)", "series": ["Whole layers on Ti(0001), by the metal", "Whole layers of Os, by the substrate"], "slab": "The slab was cut from the bulk crystal, and its lowest 2 atoms are held. Its cell has 8 atoms.", "method": "Plane-wave PAW DFT, with a dipole correction, a 16×16 k-mesh and 0.15 eV of Gaussian smearing, from which the energies are extrapolated to none. r²SCAN+rVV10 (cutoff 570 eV) chose the structures. PBEsol (420 eV), rev-vdW-DF2 (420 eV) and RPBE (420 eV) relaxed those again wherever they give a value, with no wider search. Each of these has its own lattice constant, with r²SCAN+rVV10's c/a. In the DFT code each final energy had a search for lower electronic states with collinear spins, which doesn't try every magnetic order. There is no spin–orbit, zero-point or thermal term, and no vibrations were calculated. The free atom is in each method's lowest state, which needn't be the real atom's.", "search": "Each layer has one atom in the face's smallest cell. It was relaxed from each deep hollow of the best stack so far. Each method then relaxed the best again from a shifted start with no symmetry, while the other places may be saddles. The buried layer began as the first, with its atom and the substrate's top one swapped. The face's smallest cell allows nothing with a longer period, such as a slightly denser or looser layer, a dislocation, a ripple, or an alloy or antiferromagnetic order within a layer, any of which could lie lower. The clean face is unreconstructed too, which favours wetting where the real one reconstructs.", "definitions": "A layer's energy is the best stack's with it less the best without it, for each atom, over the unstrained bulk metal. If the first is negative, a whole layer is lower than large islands on this bare surface, so the metal wets it in equilibrium. If it's positive, this pseudomorphic layer alone doesn't wet.", "known_errors": "This method missed our own mark against measurements. In r²SCAN+rVV10 the first layer's sign gave the observed growth in 29 of 35 pairs, and wrongly said 'wets' in 1 and 'does not wet' in 5, while guessing that metals alone are wetted gets 29. Most of the latter misses are cobalt's. Real growth needn't be in equilibrium, and no nitride or carbide was among those pairs. On twelve of their own faces, metals' layers, which should be zero, were within 0.04 eV of it (about 1% of their cohesive energies). The smallest cell can hold a layer that isn't stable. Growing a stack layer by layer can miss a lower one. ", "doubts": ["Some of these results are doubtful; see the notes after them."], "layers'_energies_over_the_bulk_metal_eV": {"layer 1": {"r²SCAN+rVV10": 0.05, "PBEsol": 0.02, "rev-vdW-DF2": -0.05, "RPBE": -0.07}, "layer 2": {"r²SCAN+rVV10": 1.08, "PBEsol": 0.92, "rev-vdW-DF2": 0.89, "RPBE": 0.98}, "layer 3": {"r²SCAN+rVV10": 0.2, "PBEsol": 0.13, "rev-vdW-DF2": 0.12, "RPBE": 0.19}}, "agreement_on_the_sign": {"layer 1": "the methods disagree", "layer 2": "all 4 methods agree", "layer 3": "all 4 methods agree"}, "first_layer's_change_of_the_surface_energy_J_per_m2": {"r²SCAN+rVV10": 0.11, "PBEsol": 0.04, "rev-vdW-DF2": -0.1, "RPBE": -0.15}, "first_layer's_binding_against_free_atoms_eV": {"r²SCAN+rVV10": 8.51, "PBEsol": 9.44, "rev-vdW-DF2": 8.76, "RPBE": 7.66}, "first_layer_buried_under_the_substrate's_top_layer_over_lying_on_it_eV": {"r²SCAN+rVV10": -0.42, "PBEsol": -0.39, "rev-vdW-DF2": -0.37, "RPBE": -0.27}, "free_atom's_unpaired_electrons": {"r²SCAN+rVV10": 4.0, "PBEsol": 4.0, "rev-vdW-DF2": 4.0, "RPBE": 4.0}, "bulk_metal_cohesive_energy_eV": {"r²SCAN+rVV10": 8.56, "PBEsol": 9.46, "rev-vdW-DF2": 8.71, "RPBE": 7.59}, "in_r²SCAN+rVV10": {"surface_cell_ang": [[2.928, 0.0], [1.464, 2.536]], "bulk_metal": "hcp, with a = 2.731 Å and c = 4.309 Å", "principal_strains_of_the_layers_percent": {"against its own hcp (0001)": [7.2, 7.2]}, "clean_slab": {"work_function_eV": 4.09}, "with 1 layer": {"neighbours_beneath_from_the_first_layer_up": ["2 Ti at 2.36 Å"], "top_layer's_other_places_over_this_one_eV": {"3 Ti at 2.44 Å, and straight above Ti at a depth of 4.24 Å": 0.13}, "Hirshfeld_moments_from_the_first_layer_up_muB": [0.0], "top_layer's_d_band_centre_within_-10_to_8_eV_of_the_Fermi_level_eV": -1.24, "work_function_eV": 4.61, "atoms_ang": ["Ti 0.000 0.000 2.000", "Ti 2.928 1.690 4.313", "Ti 0.006 -0.006 6.685", "Ti 2.936 1.681 8.986", "Ti 0.010 -0.012 11.301", "Ti 2.928 1.683 13.635", "Ti -0.001 -0.008 15.896", "Ti 3.261 1.488 18.350", "Os 6.846 2.798 20.203"]}, "with 2 layers": {"neighbours_beneath_from_the_first_layer_up": ["2 Ti at 2.58 Å", "1 Os at 2.59 Å and 2 Os at 2.60 Å"], "top_layer's_other_places_over_this_one_eV": {"1 Os at 2.59 Å and 2 Os at 2.61 Å": 0.01}, "Hirshfeld_moments_from_the_first_layer_up_muB": [0.0, 0.0], "top_layer's_d_band_centre_within_-10_to_8_eV_of_the_Fermi_level_eV": -1.48, "work_function_eV": 5.07, "atoms_ang": ["Ti 0.000 0.000 2.000", "Ti 2.928 1.690 4.313", "Ti 0.000 0.000 6.683", "Ti 2.928 1.691 8.985", "Ti 0.000 0.002 11.302", "Ti 2.928 1.690 13.614", "Ti 0.000 -0.012 15.930", "Ti 2.928 1.778 18.261", "Os 5.856 4.072 20.372", "Os 7.320 4.933 22.344"]}, "with 3 layers": {"neighbours_beneath_from_the_first_layer_up": ["2 Ti at 2.59 Å", "1 Os at 2.67 Å and 2 Os at 2.68 Å", "1 Os at 2.58 Å and 2 Os at 2.59 Å, and straight above Os at a depth of 4.03 Å"], "top_layer's_other_places_over_this_one_eV": {"2 Os at 2.59 Å and 1 Os at 2.63 Å": 0.4}, "Hirshfeld_moments_from_the_first_layer_up_muB": [0.0, 0.0, 0.0], "top_layer's_d_band_centre_within_-10_to_8_eV_of_the_Fermi_level_eV": -1.65, "work_function_eV": 5.16, "atoms_ang": ["Ti 0.000 0.000 2.000", "Ti 2.928 1.690 4.313", "Ti 0.000 0.001 6.683", "Ti 2.928 1.692 8.984", "Ti 0.000 0.002 11.307", "Ti 2.928 1.688 13.606", "Ti 0.000 0.000 15.948", "Ti 2.928 1.724 18.257", "Os 5.856 4.176 20.394", "Os 7.320 5.028 22.470", "Os 10.248 6.704 24.428"]}, "with the buried layer": {"top_atoms_ang": ["Ti 2.934 1.698 13.632", "Ti 0.007 -0.069 15.941", "Os 2.935 2.563 18.055", "Ti 4.399 2.616 20.042"]}}, "notes_on_the_results": {"doubts": ["The clean slab is magnetic in r²SCAN+rVV10, PBEsol, rev-vdW-DF2 and RPBE, which may be an artefact, and the energies there include whatever of that magnetism the metal quenches.", "Under the stack of 1 an atom of the substrate moved by 0.4 Å in r²SCAN+rVV10, 0.5 Å in PBEsol, 0.4 Å in rev-vdW-DF2 and 0.4 Å in RPBE, so the energy there includes a change of the substrate itself."]}, "run_times": ["r²SCAN+rVV10 relaxation of a bulk metal in the DFT code, 2 runs (2 atoms): 12 to 18 s each on 8 vCPUs (AMD EPYC).", "r²SCAN+rVV10 relaxation of a clean slab (8 atoms): 199 s on 16 vCPUs (AMD EPYC).", "r²SCAN+rVV10 relaxation of whole layers, with the search for lower states, in the DFT code, 14 runs (9 to 11 atoms): 486 to 1,503 s each on 8 vCPUs (AMD EPYC).", "r²SCAN+rVV10 relaxation of whole layers from a shifted start, with no symmetry, in the DFT code, 4 runs (9 to 11 atoms): 227 to 556 s each on 8 vCPUs (AMD EPYC).", "PBEsol relaxation of a bulk metal in the DFT code, 2 runs (2 atoms): 9 s each on 8 vCPUs (AMD EPYC).", "PBEsol relaxation of a clean slab (8 atoms): 15 s on 16 vCPUs (AMD EPYC).", "PBEsol relaxation of whole layers, with the search for lower states, in the DFT code, 6 runs (9 to 11 atoms): 265 to 607 s each on 8 vCPUs (AMD EPYC).", "PBEsol relaxation of whole layers from a shifted start, with no symmetry, in the DFT code, 5 runs (9 to 11 atoms): 198 to 425 s each on 8 vCPUs (AMD EPYC).", "rev-vdW-DF2 relaxation of a bulk metal in the DFT code, 2 runs (2 atoms): 9 to 17 s each on 8 vCPUs (AMD EPYC).", "rev-vdW-DF2 relaxation of a clean slab (8 atoms): 16 s on 16 vCPUs (AMD EPYC).", "rev-vdW-DF2 relaxation of whole layers, with the search for lower states, in the DFT code, 6 runs (9 to 11 atoms): 179 to 413 s each on 8 vCPUs (AMD EPYC).", "rev-vdW-DF2 relaxation of whole layers from a shifted start, with no symmetry, in the DFT code, 5 runs (9 to 11 atoms): 197 to 456 s each on 8 vCPUs (AMD EPYC, Intel Xeon).", "RPBE relaxation of a bulk metal in the DFT code, 2 runs (2 atoms): 9 s each on 8 vCPUs (AMD EPYC).", "RPBE relaxation of a clean slab (8 atoms): 10 s on 16 vCPUs (AMD EPYC).", "RPBE relaxation of whole layers, with the search for lower states, in the DFT code, 6 runs (9 to 11 atoms): 206 to 463 s each on 8 vCPUs (AMD EPYC).", "RPBE relaxation of whole layers from a shifted start, with no symmetry, in the DFT code, 5 runs (9 to 11 atoms): 164 to 339 s each on 8 vCPUs (AMD EPYC).", "r²SCAN+rVV10 single point of a clean slab, with the search for lower states, in the DFT code (8 atoms): 135 s on 16 vCPUs (AMD EPYC).", "r²SCAN+rVV10 states of a free atom in the DFT code (1 atoms): 363 s on 8 vCPUs (AMD EPYC).", "PBEsol single point of a clean slab, with the search for lower states, in the DFT code (8 atoms): 73 s on 16 vCPUs (AMD EPYC).", "PBEsol states of a free atom in the DFT code (1 atoms): 23 s on 8 vCPUs (AMD EPYC).", "rev-vdW-DF2 single point of a clean slab, with the search for lower states, in the DFT code (8 atoms): 48 s on 16 vCPUs (AMD EPYC).", "rev-vdW-DF2 states of a free atom in the DFT code (1 atoms): 43 s on 8 vCPUs (AMD EPYC).", "RPBE single point of a clean slab, with the search for lower states, in the DFT code (8 atoms): 84 s on 16 vCPUs (AMD EPYC).", "RPBE states of a free atom in the DFT code (1 atoms): 55 s on 8 vCPUs (AMD EPYC)."]}